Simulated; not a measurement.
{"title": "P (adatom) + Si (top layer) → P (top layer) + Si (adatom), on Si(001)-2×1, strained by +3.0% in its plane", "sort": "incorporation of an adatom", "process": "epitaxy on Si from the vapour, or its doping, pretreatment or contamination", "equation": "P (adatom) + Si (top layer) → P (top layer) + Si (adatom)", "surface": "Si(001)-2×1, strained by +3.0% in its plane: rows of dimers, eight to a cell. It is clean.", "series": [{"series": "incorporation of an adatom, as the strain changes (dopant: P; crystal: Si; face: (001)-2×1; cover: none)", "what_changes": "the strain", "here": "strained by +3.0% in its plane"}, {"series": "incorporation of an adatom, as the dopant changes (crystal: Si; face: (001)-2×1; cover: none; strain: strained by +3.0% in its plane)", "what_changes": "the dopant", "here": "P"}], "method": {"slab": "The slab has 7 atomic layers, and was built, before its strain, at the bulk's r²SCAN+rVV10 lattice constants. Its lowest two layers are held, as is the underside's ending of H. The top's reconstruction and cover were chosen, and weren't tested against others. For this record DFT relaxed all but the 64 held atoms of the slab's 145 (Si₁₁₂PH₃₂), in a periodic cell of 15.84 by 15.84 Å at 90° (2.51 nm²) that is 22.5 Å high.", "dft": "Plane-wave PAW DFT in our DFT code, with a cutoff of 510 eV (around which the plane waves fade out), the single k-point (0.25, 0.25), Gaussian smearing of 0.02 eV and a dipole correction. Structures were converged on r²SCAN+rVV10's own forces, to 0.03 eV/Å unless a doubt says otherwise, by our optimiser, in which a learned potential only chooses the next point. Each energy is then a single point with a search for lower electronic states, magnetic ones included. The values in HSE06-D3(BJ), rev-vdW-DF2 and RPBE are such single points on r²SCAN+rVV10's structures, and not those methods' own minima or saddles. RPBE has no dispersion term, so can put a state that dispersion binds, as it does a large adsorbed molecule, far too high.", "search": "Where a state's sites or forms were searched, that was done with the potential PET-MAD (PET-MAD-S 1.6, learned from r²SCAN without spin), with D3(BJ) added. DFT relaxed the lowest few, and its lowest is given, passing over any that were seen to have split or swapped atoms. A lower form may exist.", "warnings": "The optimiser's points go through the program's interface for dynamics, which can warn of a trajectory's energy whenever the search jumps to an unrelated structure. A real change of electronic state at a given structure shows against its single point, and is then listed as a doubt."}, "known_errors": ["This sort of energy hasn't been checked against measurements.", "On our structures, mostly of non-metals, VASP's single points repeated 133 of r²SCAN+rVV10's barriers to 0.008 eV on average (1% of their mean size), and 159 reaction energies to 0.012 eV (1%). A finer k-mesh moved such values by under 0.01 eV on average (under 1%), and by 0.17 eV at most.", "Energies are electronic ones, extrapolated to no smearing, with no zero-point, thermal or entropy terms and no spin–orbit coupling. They hold for this slab and coverage, and the slab's size wasn't varied for this case."], "doubts": ["Some of these results are doubtful; see the notes after them."], "values": [{"quantity": "incorporation energy", "definition": "The change in energy as an adatom of P and one Si atom of the top layer swap roles, which is negative where that is favoured. Each adatom is in the lowest place that was found near the site, other than those in which it enters the lattice, which can be lower. No path between the two was calculated.", "eV": {"r²SCAN+rVV10": -0.31, "HSE06-D3(BJ)": -0.26, "rev-vdW-DF2": -0.2, "RPBE": -0.18}, "agreement": "The slab's 3 methods with dispersion agree on the sign, and span 0.11 eV, or 35% of r²SCAN+rVV10's value. RPBE, without dispersion, has the same sign as r²SCAN+rVV10."}], "notes": ["HSE06-D3(BJ)'s values are less sure, since the program warned of the state “P as an adatom” and the state “P in the top layer, and the Si atom that it displaced as an adatom nearby” (dispersion reference change).", "rev-vdW-DF2's values are less sure, since the program warned of the state “P in the top layer, and the Si atom that it displaced as an adatom nearby” (unconfirmed state)."], "states": {"about": "All of these are r²SCAN+rVV10's, unless a key names another method. An atom's number is its place in the cell, and a bonded neighbour is any atom within about 1.3 times the sum of the covalent radii, which at a saddle can be a mere contact. Bader's charges are left out where their basins were doubtful, and on a slab with covalent bonds between like atoms, where their signs can mislead. Löwdin's are on another scale, and are too positive by the electrons that their orbitals miss, as their mean shows. Atoms' moments are Hirshfeld's. A slab's gap and edges are those of the whole thin slab at its k-points, surface states and underside included, so they aren't the material's own. Those points omit Γ, so they can overstate even the slab's gap, and serve only to compare states. The dipole is the whole cell's, and is positive where its positive end is on top.", "each": [{"state": "P as an adatom", "formula": "Si₁₁₂PH₃₂", "forms_relaxed_by_dft": 3, "bonded_neighbours_Å": {"P145": "Si28 2.27, Si12 2.29, Si16 2.30", "Si11": "Si23 2.35, Si27 2.36, Si12 2.36"}, "loewdin_charges_e": {"P145": -0.09, "Si11": 0.04, "mean of all atoms": 0.04}, "moments_muB": {"cell": 1.0, "Si11": 0.52, "Si13": 0.43, "Si8": 0.39, "Si7": -0.36}, "gap_eV": {"r²SCAN+rVV10": 0.41, "HSE06-D3(BJ)": 0.65}, "band_edges_from_the_vacuum_eV": {"r²SCAN+rVV10": {"highest_filled": -5.08, "lowest_empty": -4.67}, "HSE06-D3(BJ)": {"highest_filled": -5.18, "lowest_empty": -4.52}}, "dipole_e_Å": -0.23, "positions_Å": "Si11 8.57 7.99 14.66; Si12 10.93 8.11 14.64; Si16 10.77 11.70 14.64; Si23 8.00 5.96 13.61; Si27 7.96 10.01 13.62; Si28 11.86 9.89 13.31; P145 11.93 9.95 15.58"}, {"state": "P in the top layer, and the Si atom that it displaced as an adatom nearby", "formula": "Si₁₁₂PH₃₂", "forms_relaxed_by_dft": 8, "bonded_neighbours_Å": {"Si145": "Si12 2.36, Si8 2.38, Si24 2.41", "P11": "Si23 2.31, Si27 2.32, Si12 2.33"}, "loewdin_charges_e": {"Si145": -0.03, "P11": -0.17, "mean of all atoms": 0.04}, "moments_muB": {"cell": 1.0, "Si7": 0.56, "Si9": 0.44, "Si4": 0.41, "Si3": -0.38}, "gap_eV": {"r²SCAN+rVV10": 0.42, "HSE06-D3(BJ)": 0.65}, "band_edges_from_the_vacuum_eV": {"r²SCAN+rVV10": {"highest_filled": -5.06, "lowest_empty": -4.65}, "HSE06-D3(BJ)": {"highest_filled": -5.15, "lowest_empty": -4.5}}, "dipole_e_Å": -0.2, "positions_Å": "Si8 10.99 4.16 14.79; P11 8.53 7.89 14.83; Si12 10.85 7.73 14.75; Si23 8.03 6.04 13.54; Si24 11.83 5.94 13.37; Si27 8.06 9.78 13.57; Si145 12.12 6.02 15.76"}]}, "notes_on_the_results": {"doubts": ["In at least one state a bare dimer is flat, with opposed spins, where the clean face's are buckled. ", "The program warned of the electronic state or energy of the state “P in the top layer, and the Si atom that it displaced as an adatom nearby” (unconfirmed state)."]}, "run_times": ["relaxations with the learned potential PET-MAD and D3(BJ), 2 runs (145 atoms): 217 to 387 s each on 8 vCPUs (AMD EPYC, Intel Xeon).", "r²SCAN+rVV10 relaxation in our DFT code, with the learned potential PET-MAD choosing the steps, 11 runs (145 atoms): 495 to 7,662 s each on 16 vCPUs (AMD EPYC, Intel Xeon).", "r²SCAN+rVV10 single point in our DFT code, with a search for lower electronic states, 11 runs (145 atoms): 265 to 1,594 s each on 16 vCPUs (AMD EPYC, Intel Xeon).", "rev-vdW-DF2 single point in our DFT code, with a search for lower electronic states, 2 runs (145 atoms): 256 to 872 s each on 16 vCPUs (AMD EPYC, Intel Xeon).", "RPBE single point in our DFT code, with a search for lower electronic states, 2 runs (145 atoms): 401 to 499 s each on 16 vCPUs (AMD EPYC, Intel Xeon).", "HSE06-D3(BJ) single point in our DFT code, with a search for lower electronic states, 2 runs (145 atoms): 1,458 to 1,952 s each on 16 vCPUs (AMD EPYC 9755, Intel Xeon)."]}